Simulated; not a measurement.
{"material": "R-3m B₁₃C₂(01-12) on Fm-3m CrN(100)", "family": "metals on semiconductors and insulators", "design": {"substrate": "CrN", "film": "B13C2", "fit": 1}, "method": "One abrupt interface between two stoichiometric slabs in vacuum, at 0 K, with the film strained to the substrate. Indices are on the axes of each space group's standard setting. Each crystal was relaxed beforehand in r²SCAN+rVV10 in VASP. The learned potential PET-MAD ranked its faces and endings, and with D3 chose the arrangement, and but for magnetic metals and some other magnets set the film's thinning and inner displacements and each slab's far face, which DFT holds as they are. r²SCAN+rVV10 in our DFT code (PAW, 480 eV, dipole correction) relaxed up to 6 Å on each side of the interface, and the same atoms of each slab alone, for up to three pairs of endings. The values are those of the pair with the highest work of separation less the cost of its two cuts, which is the potential's less what the bare slabs gain in DFT. Band edges are those of the unstrained bulk crystals in HSE06, plus any spin–orbit shift from r²SCAN in VASP, lined up by the atoms' potentials in each slab's middle, and followed to the interface along any field there.", "check_against_measurements": {"summary": "The barriers were compared with published measurements on 249 pairs, whatever face was measured and with a pair's two barriers related by its measured gap, and were 0.45 eV off for electrons and 0.53 for holes (root mean square), with the largest misses on wide gaps. Their differences between two substrates under one metal beat predicting none, though for electrons only narrowly without the gaps of over 5 eV, but those between two metals on one substrate didn't: they were 0.44 eV off against 0.38, though 70% of those measured at 0.2 eV or more had the right sign. The works were compared with those of 62 pairs, mostly from liquid drops on ceramics or glass and then raised by 28% (the median by which the solid metals' calculated surface energies exceed their liquids' measured surface tensions), and were 0.76 J/m² too high on average, most of all on nitrides, SiC and diamond, and their differences were worse than predicting none (1.04 against 0.54 J/m²). The dipole is unchecked. Where two metals' barriers were calculated to differ by 0.65 eV or more, the measured difference was typically a third of that, so a ranking of metals is the calculation's, and may not hold in real contacts. The 25 electron barriers that were calculated at 0.6 eV or less, with 1.5 eV or more for holes, were 0.5 eV too low on average. About a fifth of the library was added after this comparison: most of its magnets, ordered alloys and semimetals, every crystal of over 24 atoms, and those with Pr, Nd or a noble gas. Eleven electron barriers with those metals, seven of them Cr's, were then 0.77 eV off, or 0.43 without Cr on BN, which was 2.2 eV too low. Three more were stopped unfinished.", "properties": {"electron barrier": {"bar": "missed, with an error in a change of substrate of 0.63 eV, against a bar of 0.40 and 1.31 for predicting no change", "least_change_taken_as_resolved": "0.65 eV"}, "hole barrier": {"bar": "missed, with an error in a change of substrate of 0.80 eV, against a bar of 0.40 and 1.71 for predicting no change", "least_change_taken_as_resolved": "0.8 eV"}}, "failed": {"a barrier's change between two metals on one substrate": "an error of 0.44 eV, against a bar of 0.40 and 0.38 for predicting no change", "work of separation": "an error in a change of 1.04 J/m², against a bar of 0.45 and 0.54 for predicting no change"}}, "known_limit": "Against measurements of liquid metals on crystals with a gap, this method's works of separation did worse than predicting no change. They are those of ideal, clean faces, and can be many times the measured ones, above all on diamond, SiC and nitrides. Our DFT code often warns that a k-mesh, which is shifted off Γ, lacks the crystal's symmetry. For 107 bulk crystals with that warning, the HSE06 gaps were within 0.1 eV of VASP's. Its effect on the slabs is untested.", "warnings": ["Real CrN has another antiferromagnetic order than this one.", "HSE06 can miss a magnet's gap by over 1 eV. It makes those of iron(III)'s and chromium(III)'s oxides too wide, and those of manganese(II)'s compounds too narrow.", "Nothing tests how far the two crystals would react in time, or whether this interface could be grown. Other faces, endings or oxygen contents can give very different values."], "caution": "Some of these results are doubtful; see the notes after them.", "substrate": {"formula": "CrN", "space_group": "Fm-3m", "lattice_lengths_A": [4.15, 4.15, 4.15], "face": "(100)", "cells_in_the_ending": 1, "outer_planes_before_relaxing": "Cr₂N₂, Cr₂N₂ at 2.1 Å", "on_the_relaxed_bare_face": "each element's outermost atom lies at a depth of 0.0 Å for N and 0.1 Å for Cr", "space_group_note": "The group is that without the spins. The cell was relaxed in a magnetic order of lower symmetry.", "hse06_gap_eV": 1.62, "r2scan_rvv10_gap_without_spin_orbit_coupling_eV": 0.29, "spin_orbit_coupling_included": false, "bare_ionisation_energy_eV": 4.91, "bare_electron_affinity_eV": 3.29}, "film": {"formula": "B13C2", "space_group": "R-3m", "lattice_lengths_A": [5.644, 5.644, 12.078], "face": "(01-12)", "cells_in_the_ending": 1, "outer_planes_before_relaxing": "B₃, C at 0.6 Å, B₂ at 1.0 Å, B₃ at 1.5 Å", "on_the_relaxed_bare_face": "each element's outermost atom lies at a depth of 0.0 Å for B and 0.6 Å for C", "note": "The lattice lengths are the unstrained crystal's, and the bare levels the strained film's.", "bare_work_function_eV": 5.3}, "fit": "3 cells of B₁₃C₂(01-12) on 5 of CrN(100), with [2-1-10] along [01-1], in 86.1 Å² and 355 atoms; the film is strained by +2.1% and −3.9% in the plane and +0.9% along its normal", "values": {"electron_barrier_eV": 0.62, "hole_barrier_eV": 1.0, "work_of_separation_J_per_m2": 2.54, "shortest_distance_across_A": 1.46, "interface_dipole_eV": 1.39}, "standard_errors": {"work_of_separation_J_per_m2": 0.13, "electron_barrier_eV": 0.04, "hole_barrier_eV": 0.04, "interface_dipole_eV": 0.11, "shortest_distance_across_A": 0.02}, "definitions": {"electron_barrier_eV": "The substrate's conduction edge less the Fermi level.", "hole_barrier_eV": "The Fermi level less the substrate's valence edge.", "work_of_separation_J_per_m2": "The energy to part the interface into two relaxed slabs, with the film still strained.", "shortest_distance_across_A": "The shortest distance between an atom of the substrate and one of the film.", "interface_dipole_eV": "How far joining raises the film's levels against the substrate's, from where a common vacuum level puts them.", "standard_errors": "Rough allowances for tied endings, a field in a slab, charge in r²SCAN's bands or a semimetal's gap on the k-mesh. They aren't statistical, and leave out the method's own error."}, "search": ["the learned potential PET-MAD, with D3's dispersion, relaxed 30 placings of 3 pairs of endings, and has a work of separation of 1.40 J/m² for this one", "CrN ends, before relaxing and in one cell of its face, in Cr₂N₂, Cr₂N₂ at 2.1 Å", "B₁₃C₂ ends, before relaxing and in one cell of its face, in B₃, C at 0.6 Å, B₂ at 1.0 Å, B₃ at 1.5 Å", "the potential has no spin, and was given Al in place of Cr", "in the search, magnetic CrN kept its bulk's structure throughout"], "other_endings": ["in the same DFT with B₁₃C₂ ending in B₃, B₃ at 1.2 Å, C at 1.6 Å, B₂ at 2.1 Å, which ranks 0.04 J/m² behind: electron barrier 0.54 eV, hole barrier 1.07 eV, dipole +1.18 eV and work of separation 2.79 J/m², with a bare work function of 5.01 eV for B₁₃C₂ and B–N nearest across (its joined cell's furthest atom, of B, moved 2.00 Å; less sure, for a rearranged joined cell, a rearranged bare slab and an unsettled relaxation)", "in the same DFT with B₁₃C₂ ending in C, B₂ at 0.4 Å, B₃ at 0.9 Å, B₂ at 1.4 Å, which ranks 1.37 J/m² behind: electron barrier 0.81 eV, hole barrier 0.81 eV, dipole +1.84 eV and work of separation 1.42 J/m², with a bare work function of 5.94 eV for B₁₃C₂ and C–Cr nearest across (its joined cell's furthest atom, of C, moved 0.34 Å; less sure, for charge in r²SCAN's own bands)", "another pair of endings ties with the first, in this ranking or in the potential's alone, so its values could have come first"], "bonding": "shortest distance across 1.46 Å (B–N, the film's atom first); contacts within 1.17 times their covalent radii and 0.7 Å of both atoms' shortest: B–N 4.6 per nm² at 1.46–1.58 Å, B–Cr 7.0 per nm² at 2.16–2.33 Å, C–Cr 1.2 per nm² at 2.21 Å", "magnetism": ["bulk CrN is antiferromagnetic, with 2.8 µB on Cr, which came lowest from 3 collinear starts in VASP's r²SCAN before it was relaxed, by 23 meV for each magnetic atom; longer and non-collinear orders weren't tried, and the real crystal's may differ", "in our DFT code's spheres, which differ from VASP's, its magnetic atoms nearest the interface have 2.2 to 2.4 µB on Cr, against 2.3 µB on Cr at the bare face; inside the slab they have 2.3 to 2.4 µB on Cr", "CrN's cells are counted as magnetic ones, and its slab's moments needn't cancel", "with spins started as in the bulk, the joined cell has −3.7 µB, and its parts 0.0"], "moments_of_the_structures_atoms_bohr_magnetons": [2.42, -0.0, -2.42, 0.0, 2.35, 0.04, -2.35, -0.04, 2.37, -0.0, -2.37, 0.0, 2.36, -0.0, -2.36, 0.0, 2.36, 0.0, -2.36, -0.0, 2.37, 0.0, -2.37, -0.0, 2.37, -0.0, -2.37, 0.0, 2.37, -0.0, -2.37, 0.0, 2.35, -0.01, -2.36, 0.02, 2.35, -0.01, -2.33, -0.0, 2.42, -0.01, -2.24, -0.01, 2.42, -0.0, -2.42, 0.0, 2.35, 0.04, -2.35, -0.04, 2.37, -0.0, -2.37, 0.0, 2.36, -0.0, -2.36, 0.0, 2.36, 0.0, -2.36, -0.0, 2.36, 0.0, -2.36, -0.0, 2.37, 0.0, -2.37, -0.0, 2.33, 0.0, -2.34, -0.0, 2.34, -0.0, -2.35, -0.0, 2.28, -0.02, -2.24, 0.03, 2.31, 0.03, -2.26, -0.02, 2.42, -0.0, -2.42, 0.0, 2.35, 0.04, -2.35, -0.04, 2.37, -0.0, -2.37, 0.0, 2.36, -0.0, -2.36, 0.0, 2.36, 0.0, -2.36, -0.0, 2.36, 0.0, -2.37, -0.0, 2.37, -0.0, -2.37, -0.0, 2.36, 0.0, -2.32, -0.0, 2.33, 0.01, -2.33, 0.01, 2.25, -0.01, -2.33, -0.01, 2.34, -0.02, -2.32, -0.01, 2.42, -0.0, -2.42, 0.0, 2.35, 0.04, -2.35, -0.04, 2.37, -0.0, -2.37, 0.0, 2.36, -0.0, -2.36, 0.0, 2.36, 0.0, -2.36, -0.0, 2.36, 0.0, -2.36, -0.0, 2.37, 0.0, -2.36, -0.0, 2.33, 0.0, -2.32, -0.01, 2.35, 0.0, -2.32, 0.0, 2.24, 0.0, -2.27, 0.02, 2.27, 0.06, -2.2, -0.06, 2.42, -0.0, -2.42, 0.0, 2.35, 0.04, -2.35, -0.04, 2.37, -0.0, -2.37, 0.0, 2.36, -0.0, -2.36, 0.0, 2.36, 0.0, -2.36, -0.0, 2.36, 0.0, -2.36, -0.0, 2.37, 0.0, -2.37, -0.0, 2.37, -0.0, -2.32, 0.0, 2.35, 0.01, -2.34, 0.01, 2.2, 0.01, -2.35, -0.0, 2.25, -0.02, -2.28, -0.05, -0.08, 0.0, 0.0, -0.18, 0.01, 0.01, -0.03, -0.02, -0.02, -0.02, -0.02, -0.02, -0.04, -0.04, -0.01, -0.0, -0.0, -0.0, -0.0, -0.0, -0.0, 0.01, -0.0, 0.01, 0.0, -0.0, -0.0, -0.0, 0.0, -0.0, 0.0, -0.0, 0.0, -0.0, -0.0, -0.0, -0.01, 0.01, 0.0, -0.0, -0.0, -0.03, 0.01, -0.04, 0.0, -0.08, 0.0, 0.0, -0.18, 0.01, 0.01, -0.02, -0.02, -0.02, -0.02, -0.02, -0.02, -0.04, -0.04, -0.01, -0.01, -0.0, -0.0, -0.0, -0.0, -0.0, 0.01, -0.0, 0.01, -0.0, 0.0, -0.0, -0.0, -0.0, 0.0, 0.0, 0.0, 0.0, -0.0, 0.0, -0.0, -0.01, -0.0, -0.0, -0.01, -0.0, 0.01, -0.06, -0.01, 0.0, -0.08, 0.0, 0.0, -0.18, 0.01, 0.01, -0.03, -0.02, -0.02, -0.02, -0.02, -0.02, -0.04, -0.04, -0.01, -0.01, -0.0, -0.0, -0.0, -0.0, -0.0, 0.0, -0.0, 0.0, -0.0, -0.0, -0.0, 0.0, -0.0, 0.0, -0.0, 0.0, -0.0, 0.0, 0.0, -0.0, 0.0, 0.0, -0.0, -0.0, 0.0, 0.0, -0.0, -0.02, 0.0], "structure": {"cell_A": [[0.0, 5.765, 0.0], [-14.927, 0.0, 0.0], [0.0, 0.0, 46.08]], "symbols": "Cr N Cr N Cr N Cr N Cr N Cr N Cr N Cr N Cr N Cr N Cr N Cr N Cr N Cr N Cr N Cr N Cr N Cr N Cr N Cr N Cr N Cr N Cr N Cr N Cr N Cr N Cr N Cr N Cr N Cr N Cr N Cr N Cr N Cr N Cr N Cr N Cr N Cr N Cr N Cr N Cr N Cr N Cr N Cr N Cr N Cr N Cr N Cr N Cr N Cr N Cr N Cr N Cr N Cr N Cr N Cr N Cr N Cr N Cr N Cr N Cr N Cr N Cr N Cr N Cr N Cr N Cr N Cr N Cr N Cr N Cr N Cr N Cr N Cr N Cr N Cr N Cr N Cr N Cr N Cr N Cr N Cr N Cr N Cr N Cr N Cr N Cr N Cr N Cr N Cr N Cr N Cr N Cr N Cr N Cr N Cr N Cr N Cr N Cr N Cr N Cr N Cr N Cr N Cr N Cr N Cr N Cr N Cr N Cr N Cr N B B B C B B B B B B B C B B B B B B C B B B B B B B C B B B B B B C B B B B B B B C B B B B B B C B B B B B B B C B B B B B B C B B B B B B B C B B B B B B C B B B B B B B C B B B B B B C B B B B B B B C B B B B B B C B B B B B B B C B B B B B B C B B B B B B B C B B B", "substrate_atoms": 220, "positions_from_the_learned_potential_A": [[-8.96, 1.84, 6.54], [-10.45, 3.28, 6.54], [-8.96, 4.72, 6.54], [-10.45, 0.4, 6.54], [-10.45, 3.38, 8.61], [-8.96, 4.83, 8.61], [-10.45, 0.5, 8.61], [-8.96, 1.94, 8.61], [-8.96, 4.93, 10.69], [-10.45, 0.61, 10.69], [-8.96, 2.05, 10.69], [-10.45, 3.49, 10.69], [-10.45, 0.71, 12.76], [-8.96, 2.15, 12.76], [-10.45, 3.59, 12.76], [-8.96, 5.03, 12.76], [-8.96, 2.26, 14.83], [-10.45, 3.7, 14.83], [-8.96, 5.14, 14.83], [-10.45, 0.82, 14.83], [-10.45, 3.8, 16.9], [-8.96, 5.24, 16.9], [-10.45, 0.92, 16.9], [-8.96, 2.36, 16.9], [-8.96, 5.35, 18.98], [-10.45, 1.02, 18.98], [-8.96, 2.47, 18.98], [-10.45, 3.91, 18.98], [-10.45, 1.13, 21.05], [-8.96, 2.57, 21.05], [-10.45, 4.01, 21.05], [-8.96, 5.45, 21.05], [-8.96, 2.67, 23.12], [-10.45, 4.12, 23.12], [-8.96, 5.56, 23.12], [-10.45, 1.23, 23.12], [-10.45, 4.22, 25.19], [-8.96, 5.66, 25.19], [-10.45, 1.34, 25.19], [-8.96, 2.78, 25.19], [-11.94, -0.0, 27.26], [-10.45, 1.44, 27.26], [-11.94, 2.88, 27.26], [-10.45, 4.32, 27.26], [-5.97, 1.84, 6.54], [-7.46, 3.28, 6.54], [-5.97, 4.72, 6.54], [-7.46, 0.4, 6.54], [-7.46, 3.38, 8.61], [-5.97, 4.83, 8.61], [-7.46, 0.5, 8.61], [-5.97, 1.94, 8.61], [-5.97, 4.93, 10.69], [-7.46, 0.61, 10.69], [-5.97, 2.05, 10.69], [-7.46, 3.49, 10.69], [-7.46, 0.71, 12.76], [-5.97, 2.15, 12.76], [-7.46, 3.59, 12.76], [-5.97, 5.03, 12.76], [-5.97, 2.26, 14.83], [-7.46, 3.7, 14.83], [-5.97, 5.14, 14.83], [-7.46, 0.82, 14.83], [-7.46, 3.8, 16.9], [-5.97, 5.24, 16.9], [-7.46, 0.92, 16.9], [-5.97, 2.36, 16.9], [-5.97, 5.35, 18.98], [-7.46, 1.02, 18.98], [-5.97, 2.47, 18.98], [-7.46, 3.91, 18.98], [-7.46, 1.13, 21.05], [-5.97, 2.57, 21.05], [-7.46, 4.01, 21.05], [-5.97, 5.45, 21.05], [-5.97, 2.67, 23.12], [-7.46, 4.12, 23.12], [-5.97, 5.56, 23.12], [-7.46, 1.23, 23.12], [-7.46, 4.22, 25.19], [-5.97, 5.66, 25.19], [-7.46, 1.34, 25.19], [-5.97, 2.78, 25.19], [-8.96, -0.0, 27.26], [-7.46, 1.44, 27.26], [-8.96, 2.88, 27.26], [-7.46, 4.32, 27.26], [-2.99, 1.84, 6.54], [-4.48, 3.28, 6.54], [-2.99, 4.72, 6.54], [-4.48, 0.4, 6.54], [-4.48, 3.38, 8.61], [-2.99, 4.83, 8.61], [-4.48, 0.5, 8.61], [-2.99, 1.94, 8.61], [-2.99, 4.93, 10.69], [-4.48, 0.61, 10.69], [-2.99, 2.05, 10.69], [-4.48, 3.49, 10.69], [-4.48, 0.71, 12.76], [-2.99, 2.15, 12.76], [-4.48, 3.59, 12.76], [-2.99, 5.03, 12.76], [-2.99, 2.26, 14.83], [-4.48, 3.7, 14.83], [-2.99, 5.14, 14.83], [-4.48, 0.82, 14.83], [-4.48, 3.8, 16.9], [-2.99, 5.24, 16.9], [-4.48, 0.92, 16.9], [-2.99, 2.36, 16.9], [-2.99, 5.35, 18.98], [-4.48, 1.02, 18.98], [-2.99, 2.47, 18.98], [-4.48, 3.91, 18.98], [-4.48, 1.13, 21.05], [-2.99, 2.57, 21.05], [-4.48, 4.01, 21.05], [-2.99, 5.45, 21.05], [-2.99, 2.67, 23.12], [-4.48, 4.12, 23.12], [-2.99, 5.56, 23.12], [-4.48, 1.23, 23.12], [-4.48, 4.22, 25.19], [-2.99, 5.66, 25.19], [-4.48, 1.34, 25.19], [-2.99, 2.78, 25.19], [-5.97, -0.0, 27.26], [-4.48, 1.44, 27.26], [-5.97, 2.88, 27.26], [-4.48, 4.32, 27.26], [-0.0, 1.84, 6.54], [-1.49, 3.28, 6.54], [-0.0, 4.72, 6.54], [-1.49, 0.4, 6.54], [-1.49, 3.38, 8.61], [-0.0, 4.83, 8.61], [-1.49, 0.5, 8.61], [-0.0, 1.94, 8.61], [-0.0, 4.93, 10.69], [-1.49, 0.61, 10.69], [-0.0, 2.05, 10.69], [-1.49, 3.49, 10.69], [-1.49, 0.71, 12.76], [-0.0, 2.15, 12.76], [-1.49, 3.59, 12.76], [-0.0, 5.03, 12.76], [-0.0, 2.26, 14.83], [-1.49, 3.7, 14.83], [-0.0, 5.14, 14.83], [-1.49, 0.82, 14.83], [-1.49, 3.8, 16.9], [-0.0, 5.24, 16.9], [-1.49, 0.92, 16.9], [-0.0, 2.36, 16.9], [-0.0, 5.35, 18.98], [-1.49, 1.02, 18.98], [-0.0, 2.47, 18.98], [-1.49, 3.91, 18.98], [-1.49, 1.13, 21.05], [-0.0, 2.57, 21.05], [-1.49, 4.01, 21.05], [-0.0, 5.45, 21.05], [-0.0, 2.67, 23.12], [-1.49, 4.12, 23.12], [-0.0, 5.56, 23.12], [-1.49, 1.23, 23.12], [-1.49, 4.22, 25.19], [0.0, 5.66, 25.19], [-1.49, 1.34, 25.19], [-0.0, 2.78, 25.19], [-2.99, -0.0, 27.26], [-1.49, 1.44, 27.26], [-2.99, 2.88, 27.26], [-1.49, 4.32, 27.26], [-11.94, 1.84, 6.54], [-13.43, 3.28, 6.54], [-11.94, 4.72, 6.54], [-13.43, 0.4, 6.54], [-13.43, 3.38, 8.61], [-11.94, 4.83, 8.61], [-13.43, 0.5, 8.61], [-11.94, 1.94, 8.61], [-11.94, 4.93, 10.69], [-13.43, 0.61, 10.69], [-11.94, 2.05, 10.69], [-13.43, 3.49, 10.69], [-13.43, 0.71, 12.76], [-11.94, 2.15, 12.76], [-13.43, 3.59, 12.76], [-11.94, 5.03, 12.76], [-11.94, 2.26, 14.83], [-13.43, 3.7, 14.83], [-11.94, 5.14, 14.83], [-13.43, 0.82, 14.83], [-13.43, 3.8, 16.9], [-11.94, 5.24, 16.9], [-13.43, 0.92, 16.9], [-11.94, 2.36, 16.9], [-11.94, 5.35, 18.98], [-13.43, 1.02, 18.98], [-11.94, 2.47, 18.98], [-13.43, 3.91, 18.98], [-13.43, 1.13, 21.05], [-11.94, 2.57, 21.05], [-13.43, 4.01, 21.05], [-11.94, 5.45, 21.05], [-11.94, 2.67, 23.12], [-13.43, 4.12, 23.12], [-11.94, 5.56, 23.12], [-13.43, 1.23, 23.12], [-13.43, 4.22, 25.19], [-11.94, 5.66, 25.19], [-13.43, 1.34, 25.19], [-11.94, 2.78, 25.19], [0.0, 0.0, 27.26], [-13.43, 1.44, 27.26], [-14.93, 2.88, 27.26], [-13.43, 4.32, 27.26], [-11.72, 1.54, 39.54], [-13.1, 0.73, 39.28], [-13.1, 2.35, 39.27], [-10.99, 4.42, 38.9], [-11.64, 0.04, 38.68], [-11.64, 3.05, 38.67], [-14.11, 1.54, 38.18], [-14.71, 4.42, 38.28], [-0.8, 1.54, 38.13], [-13.14, 3.04, 37.67], [-13.14, 0.05, 37.67], [-13.76, 4.43, 37.21], [-11.65, 2.45, 36.9], [-11.65, 0.63, 36.9], [-13.18, 1.54, 36.68], [-14.52, 4.42, 35.82], [-11.07, 3.49, 35.63], [-11.07, 5.35, 35.63], [-13.89, 1.54, 35.27], [-14.55, 2.94, 34.81], [-14.55, 0.14, 34.81], [-11.98, 4.42, 34.4], [-12.81, 1.53, 34.34], [-13.65, 4.43, 34.28], [-11.07, 0.14, 33.88], [-11.07, 2.95, 33.88], [-11.71, 1.54, 33.44], [-14.56, 5.36, 33.04], [-14.56, 3.5, 33.04], [-11.04, 4.42, 32.82], [-12.45, 1.53, 32.05], [-13.93, 0.61, 31.75], [-13.92, 2.47, 31.74], [-11.51, 4.42, 31.3], [-12.36, 0.01, 31.05], [-12.35, 3.05, 31.04], [-14.77, 1.55, 30.44], [-11.09, 4.31, 28.84], [-11.57, 1.52, 30.61], [-13.82, 3.02, 29.99], [-13.83, 0.06, 30.01], [-14.49, 4.42, 29.83], [-12.2, 2.61, 29.4], [-12.21, 0.43, 29.41], [-13.49, 1.51, 28.85], [-1.77, 1.54, 39.54], [-3.15, 0.73, 39.28], [-3.15, 2.35, 39.27], [-1.03, 4.42, 38.9], [-1.69, 0.04, 38.68], [-1.69, 3.05, 38.67], [-4.15, 1.54, 38.18], [-4.76, 4.42, 38.28], [-5.77, 1.54, 38.13], [-3.19, 3.04, 37.67], [-3.19, 0.05, 37.67], [-3.8, 4.43, 37.21], [-1.7, 2.45, 36.9], [-1.7, 0.63, 36.9], [-3.23, 1.54, 36.68], [-4.57, 4.42, 35.82], [-1.11, 3.49, 35.63], [-1.12, 5.35, 35.63], [-3.94, 1.54, 35.27], [-4.6, 2.94, 34.81], [-4.6, 0.14, 34.81], [-2.02, 4.42, 34.4], [-2.86, 1.53, 34.34], [-3.7, 4.43, 34.28], [-1.12, 0.14, 33.88], [-1.12, 2.95, 33.88], [-1.78, 1.54, 33.4], [-4.63, 5.35, 33.04], [-4.64, 3.5, 33.05], [-1.16, 4.43, 32.86], [-2.49, 1.55, 31.98], [-4.06, 0.65, 31.74], [-4.07, 2.44, 31.76], [-1.9, 4.44, 31.43], [-2.52, 0.08, 30.97], [-2.56, 3.04, 31.0], [-5.01, 1.55, 30.43], [-0.8, 4.43, 30.51], [-1.56, 1.58, 30.46], [-4.09, 3.06, 30.06], [-4.05, 0.06, 30.02], [-4.72, 4.45, 29.85], [-2.63, 2.42, 29.4], [-2.56, 0.76, 29.36], [-4.04, 1.53, 28.89], [-6.74, 1.54, 39.54], [-8.12, 0.73, 39.28], [-8.12, 2.35, 39.27], [-6.01, 4.42, 38.9], [-6.66, 0.04, 38.68], [-6.66, 3.05, 38.67], [-9.13, 1.54, 38.18], [-9.74, 4.42, 38.28], [-10.75, 1.54, 38.13], [-8.17, 3.04, 37.67], [-8.17, 0.05, 37.67], [-8.78, 4.43, 37.21], [-6.67, 2.45, 36.9], [-6.67, 0.63, 36.9], [-8.21, 1.54, 36.68], [-9.55, 4.42, 35.82], [-6.09, 3.49, 35.63], [-6.09, 5.35, 35.63], [-8.92, 1.54, 35.27], [-9.58, 2.94, 34.81], [-9.58, 0.14, 34.81], [-7.0, 4.42, 34.4], [-7.83, 1.53, 34.34], [-8.68, 4.43, 34.28], [-6.1, 0.14, 33.88], [-6.1, 2.95, 33.88], [-6.75, 1.54, 33.39], [-9.57, 5.34, 33.12], [-9.58, 3.5, 33.13], [-6.17, 4.43, 32.86], [-7.49, 1.54, 31.99], [-9.02, 0.64, 31.91], [-9.03, 2.42, 31.94], [-6.99, 4.42, 31.47], [-7.65, 0.03, 30.99], [-7.67, 3.05, 31.02], [-9.99, 1.53, 30.81], [-5.96, 4.46, 30.5], [-6.74, 1.56, 30.37], [-9.33, 3.09, 30.31], [-9.32, 5.75, 30.25], [-10.25, 4.41, 30.18], [-7.95, 2.42, 29.42], [-7.92, 0.73, 29.37], [-9.38, 1.55, 29.23]], "relaxed_positions_A": [[-8.96, 1.84, 6.54], [-10.45, 3.28, 6.54], [-8.96, 4.72, 6.54], [-10.45, 0.4, 6.54], [-10.45, 3.38, 8.61], [-8.96, 4.83, 8.61], [-10.45, 0.5, 8.61], [-8.96, 1.94, 8.61], [-8.96, 4.93, 10.69], [-10.45, 0.61, 10.69], [-8.96, 2.05, 10.69], [-10.45, 3.49, 10.69], [-10.45, 0.71, 12.76], [-8.96, 2.15, 12.76], [-10.45, 3.59, 12.76], [-8.96, 5.03, 12.76], [-8.96, 2.26, 14.83], [-10.45, 3.7, 14.83], [-8.96, 5.14, 14.83], [-10.45, 0.82, 14.83], [-10.45, 3.8, 16.9], [-8.96, 5.24, 16.9], [-10.45, 0.92, 16.9], [-8.96, 2.36, 16.9], [-8.96, 5.35, 18.98], [-10.45, 1.02, 18.98], [-8.96, 2.47, 18.98], [-10.45, 3.91, 18.98], [-10.45, 1.13, 21.05], [-8.96, 2.57, 21.05], [-10.45, 4.01, 21.05], [-8.96, 5.45, 21.05], [-8.95, 2.68, 23.13], [-10.45, 4.11, 23.17], [-8.95, 5.56, 23.12], [-10.44, 1.22, 23.17], [-10.46, 4.22, 25.23], [-8.97, 5.65, 25.23], [-10.44, 1.35, 25.19], [-8.97, 2.78, 25.22], [-12.0, 0.06, 27.33], [-10.3, 1.45, 27.67], [-12.01, 2.91, 27.25], [-10.49, 4.34, 27.48], [-5.97, 1.84, 6.54], [-7.46, 3.28, 6.54], [-5.97, 4.72, 6.54], [-7.46, 0.4, 6.54], [-7.46, 3.38, 8.61], [-5.97, 4.83, 8.61], [-7.46, 0.5, 8.61], [-5.97, 1.94, 8.61], [-5.97, 4.93, 10.69], [-7.46, 0.61, 10.69], [-5.97, 2.05, 10.69], [-7.46, 3.49, 10.69], [-7.46, 0.71, 12.76], [-5.97, 2.15, 12.76], [-7.46, 3.59, 12.76], [-5.97, 5.03, 12.76], [-5.97, 2.26, 14.83], [-7.46, 3.7, 14.83], [-5.97, 5.14, 14.83], [-7.46, 0.82, 14.83], [-7.46, 3.8, 16.9], [-5.97, 5.24, 16.9], [-7.46, 0.92, 16.9], [-5.97, 2.36, 16.9], [-5.97, 5.35, 18.98], [-7.46, 1.02, 18.98], [-5.97, 2.47, 18.98], [-7.46, 3.91, 18.98], [-7.46, 1.13, 21.05], [-5.97, 2.57, 21.05], [-7.46, 4.01, 21.05], [-5.97, 5.45, 21.05], [-5.98, 2.68, 23.1], [-7.46, 4.11, 23.1], [-5.97, 5.55, 23.11], [-7.46, 1.23, 23.08], [-7.47, 4.22, 25.18], [-5.97, 5.67, 25.21], [-7.46, 1.33, 25.17], [-5.96, 2.77, 25.2], [-8.83, 0.02, 27.3], [-7.39, 1.45, 27.12], [-8.82, 2.89, 27.28], [-7.42, 4.33, 27.19], [-2.99, 1.84, 6.54], [-4.48, 3.28, 6.54], [-2.99, 4.72, 6.54], [-4.48, 0.4, 6.54], [-4.48, 3.38, 8.61], [-2.99, 4.83, 8.61], [-4.48, 0.5, 8.61], [-2.99, 1.94, 8.61], [-2.99, 4.93, 10.69], [-4.48, 0.61, 10.69], [-2.99, 2.05, 10.69], [-4.48, 3.49, 10.69], [-4.48, 0.71, 12.76], [-2.99, 2.15, 12.76], [-4.48, 3.59, 12.76], [-2.99, 5.03, 12.76], [-2.99, 2.26, 14.83], [-4.48, 3.7, 14.83], [-2.99, 5.14, 14.83], [-4.48, 0.82, 14.83], [-4.48, 3.8, 16.9], [-2.99, 5.24, 16.9], [-4.48, 0.92, 16.9], [-2.99, 2.36, 16.9], [-2.99, 5.35, 18.98], [-4.48, 1.02, 18.98], [-2.99, 2.47, 18.98], [-4.48, 3.91, 18.98], [-4.48, 1.13, 21.05], [-2.99, 2.57, 21.05], [-4.48, 4.01, 21.05], [-2.99, 5.45, 21.05], [-2.97, 2.67, 23.1], [-4.48, 4.11, 23.07], [-2.98, 5.56, 23.1], [-4.48, 1.22, 23.14], [-4.47, 4.24, 25.13], [-2.99, 5.66, 25.17], [-4.47, 1.35, 25.16], [-2.99, 2.78, 25.15], [-5.93, -0.12, 27.27], [-4.52, 1.45, 27.4], [-5.96, 2.94, 27.2], [-4.43, 4.31, 27.11], [0.0, 1.84, 6.54], [-1.49, 3.28, 6.54], [0.0, 4.72, 6.54], [-1.49, 0.4, 6.54], [-1.49, 3.38, 8.61], [0.0, 4.83, 8.61], [-1.49, 0.5, 8.61], [0.0, 1.94, 8.61], [0.0, 4.93, 10.69], [-1.49, 0.61, 10.69], [0.0, 2.05, 10.69], [-1.49, 3.49, 10.69], [-1.49, 0.71, 12.76], [0.0, 2.15, 12.76], [-1.49, 3.59, 12.76], [0.0, 5.03, 12.76], [0.0, 2.26, 14.83], [-1.49, 3.7, 14.83], [0.0, 5.14, 14.83], [-1.49, 0.82, 14.83], [-1.49, 3.8, 16.9], [0.0, 5.24, 16.9], [-1.49, 0.92, 16.9], [0.0, 2.36, 16.9], [0.0, 5.35, 18.98], [-1.49, 1.02, 18.98], [0.0, 2.47, 18.98], [-1.49, 3.91, 18.98], [-1.49, 1.13, 21.05], [0.0, 2.57, 21.05], [-1.49, 4.01, 21.05], [0.0, 5.45, 21.05], [-0.0, 2.67, 23.11], [-1.49, 4.11, 23.08], [0.0, 5.54, 23.12], [-1.49, 1.23, 23.08], [-1.49, 4.22, 25.16], [-0.01, 5.65, 25.16], [-1.5, 1.29, 25.19], [-0.01, 2.78, 25.19], [-2.97, -0.06, 27.2], [-1.5, 1.45, 27.17], [-2.96, 2.91, 27.17], [-1.55, 4.32, 27.15], [-11.94, 1.84, 6.54], [-13.43, 3.28, 6.54], [-11.94, 4.72, 6.54], [-13.43, 0.4, 6.54], [-13.43, 3.38, 8.61], [-11.94, 4.83, 8.61], [-13.43, 0.5, 8.61], [-11.94, 1.94, 8.61], [-11.94, 4.93, 10.69], [-13.43, 0.61, 10.69], [-11.94, 2.05, 10.69], [-13.43, 3.49, 10.69], [-13.43, 0.71, 12.76], [-11.94, 2.15, 12.76], [-13.43, 3.59, 12.76], [-11.94, 5.03, 12.76], [-11.94, 2.26, 14.83], [-13.43, 3.7, 14.83], [-11.94, 5.14, 14.83], [-13.43, 0.82, 14.83], [-13.43, 3.8, 16.9], [-11.94, 5.24, 16.9], [-13.43, 0.92, 16.9], [-11.94, 2.36, 16.9], [-11.94, 5.35, 18.98], [-13.43, 1.02, 18.98], [-11.94, 2.47, 18.98], [-13.43, 3.91, 18.98], [-13.43, 1.13, 21.05], [-11.94, 2.57, 21.05], [-13.43, 4.01, 21.05], [-11.94, 5.45, 21.05], [-11.95, 2.67, 23.13], [-13.43, 4.11, 23.07], [-11.95, 5.55, 23.14], [-13.43, 1.23, 23.13], [-13.43, 4.25, 25.18], [-11.93, 5.68, 25.18], [-13.48, 1.32, 25.2], [-11.93, 2.76, 25.2], [-0.04, -0.27, 27.47], [-13.6, 1.46, 27.31], [-15.01, 2.92, 27.19], [-13.42, 4.33, 27.11], [-11.83, 1.63, 39.52], [-13.21, 0.82, 39.26], [-13.21, 2.44, 39.26], [-11.1, 4.51, 38.89], [-11.75, 0.12, 38.66], [-11.75, 3.13, 38.66], [-14.22, 1.63, 38.16], [-14.83, 4.51, 38.26], [-0.91, 1.63, 38.12], [-13.26, 3.12, 37.65], [-13.26, 0.13, 37.66], [-13.87, 4.51, 37.19], [-11.76, 2.54, 36.88], [-11.76, 0.72, 36.88], [-13.3, 1.63, 36.67], [-14.64, 4.51, 35.8], [-11.18, 3.58, 35.61], [-11.18, 5.44, 35.61], [-14.01, 1.62, 35.25], [-14.67, 3.03, 34.79], [-14.67, 0.22, 34.79], [-12.09, 4.51, 34.39], [-12.92, 1.62, 34.32], [-13.77, 4.51, 34.26], [-11.19, 0.22, 33.86], [-11.19, 3.03, 33.86], [-11.83, 1.63, 33.41], [-14.67, 5.45, 33.03], [-14.67, 3.59, 33.02], [-11.19, 4.51, 32.81], [-12.54, 1.64, 32.01], [-14.03, 0.7, 31.72], [-14.05, 2.59, 31.7], [-11.67, 4.51, 31.28], [-12.48, 0.12, 30.98], [-12.51, 3.17, 30.99], [-14.9, 1.66, 30.41], [-11.04, 4.17, 28.83], [-11.66, 1.65, 30.54], [-13.98, 3.16, 29.9], [-13.97, 0.19, 29.98], [-14.68, 4.6, 29.47], [-12.37, 2.64, 29.36], [-12.4, 0.7, 29.37], [-13.74, 1.65, 28.87], [-1.88, 1.63, 39.52], [-3.26, 0.82, 39.26], [-3.26, 2.44, 39.26], [-1.15, 4.51, 38.89], [-1.8, 0.12, 38.66], [-1.8, 3.13, 38.66], [-4.27, 1.63, 38.16], [-4.88, 4.51, 38.26], [-5.89, 1.63, 38.12], [-3.31, 3.12, 37.65], [-3.31, 0.13, 37.66], [-3.92, 4.51, 37.19], [-1.81, 2.54, 36.88], [-1.81, 0.72, 36.88], [-3.35, 1.63, 36.67], [-4.68, 4.51, 35.8], [-1.23, 3.58, 35.61], [-1.23, 5.44, 35.61], [-4.06, 1.62, 35.25], [-4.72, 3.03, 34.79], [-4.72, 0.22, 34.79], [-2.14, 4.51, 34.39], [-2.97, 1.62, 34.32], [-3.82, 4.51, 34.26], [-1.24, 0.22, 33.86], [-1.24, 3.03, 33.86], [-1.9, 1.63, 33.38], [-4.74, 5.43, 33.02], [-4.74, 3.59, 33.02], [-1.27, 4.51, 32.82], [-2.62, 1.64, 31.96], [-4.17, 0.73, 31.72], [-4.17, 2.54, 31.71], [-1.94, 4.51, 31.36], [-2.65, 0.15, 30.95], [-2.66, 3.12, 30.93], [-5.14, 1.63, 30.38], [-0.89, 4.56, 30.36], [-1.68, 1.63, 30.43], [-4.2, 3.14, 29.96], [-4.16, 0.12, 29.98], [-4.86, 4.53, 29.61], [-2.69, 2.47, 29.34], [-2.64, 0.77, 29.33], [-4.13, 1.58, 28.85], [-6.86, 1.63, 39.52], [-8.24, 0.82, 39.26], [-8.24, 2.44, 39.26], [-6.12, 4.51, 38.89], [-6.78, 0.12, 38.66], [-6.78, 3.13, 38.66], [-9.24, 1.63, 38.16], [-9.85, 4.51, 38.26], [-10.86, 1.63, 38.12], [-8.28, 3.12, 37.65], [-8.28, 0.13, 37.66], [-8.89, 4.51, 37.19], [-6.79, 2.54, 36.88], [-6.79, 0.72, 36.88], [-8.32, 1.63, 36.67], [-9.66, 4.51, 35.8], [-6.2, 3.58, 35.61], [-6.2, 5.44, 35.61], [-9.03, 1.62, 35.25], [-9.69, 3.03, 34.79], [-9.69, 0.22, 34.79], [-7.11, 4.51, 34.39], [-7.95, 1.62, 34.32], [-8.79, 4.51, 34.26], [-6.21, 0.22, 33.86], [-6.21, 3.03, 33.86], [-6.86, 1.62, 33.39], [-9.71, 5.41, 33.1], [-9.71, 3.59, 33.1], [-6.27, 4.5, 32.83], [-7.59, 1.6, 31.99], [-9.13, 0.72, 31.92], [-9.12, 2.48, 31.94], [-7.05, 4.48, 31.41], [-7.76, 0.1, 31.02], [-7.76, 3.1, 31.02], [-10.05, 1.6, 30.77], [-6.01, 4.52, 30.42], [-6.91, 1.6, 30.34], [-9.47, 3.22, 30.4], [-9.46, 5.76, 30.34], [-10.41, 4.49, 30.23], [-8.16, 2.45, 29.43], [-8.09, 0.7, 29.41], [-9.59, 1.5, 28.99]], "largest_force_eV_per_A": 0.161}, "notes_on_the_results": {"warnings": ["The joined cell has rearranged, moving an atom of B in B₁₃C₂ by 1.7 Å, and another search could end elsewhere.", "Alone, the slab of B₁₃C₂ has rearranged, moving an atom of B by 1.5 Å. Its bare levels are that slab's, and the work is measured against it.", "Relaxation hadn't settled in the joined cell (0.16 eV/Å)."]}, "run_times": ["structure search with the learned potential PET-MAD and D3 (355 atoms): 1,186 s on 16 vCPUs (AMD EPYC).", "r²SCAN+rVV10 potentials and edges of a bulk crystal in our DFT code (4 atoms): 5 s on 16 vCPUs (AMD EPYC).", "HSE06 band edges of a bulk crystal in our DFT code (4 atoms): 26 s on 16 vCPUs (Intel Xeon).", "r²SCAN+rVV10 relaxation of a slab in our DFT code, 9 runs (220 to 355 atoms): 748 to 4,669 s each on 60 vCPUs (AMD EPYC, Intel Xeon).", "r²SCAN+rVV10 single point of a slab in our DFT code, 4 runs (220 to 355 atoms): 81 to 1,000 s each on 60 vCPUs (Intel Xeon).", "r²SCAN+rVV10 relaxation of a slab in our DFT code, 3 runs (135 atoms): 135 to 473 s each on 16 vCPUs (Intel Xeon).", "r²SCAN+rVV10 single point of a slab in our DFT code, 3 runs (135 atoms): 32 to 97 s each on 16 vCPUs (Intel Xeon)."]}